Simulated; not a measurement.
{"formula": "ZrMn4As2", "space_group": "P4_2/mnm", "property": "magnetocrystalline anisotropy and orbital moments", "method": {"name": "r²SCAN with spin–orbit coupling, in the projected form, by second variation, summed by tetrahedra, without the spins' canting", "program": "dft", "known_error": "On 20 ferromagnetic metals in our tests, given their measured structures and orders, it had the measured easy direction for 16 and the anisotropy constant within a factor of two for 10, but another order can reverse its sign. r²SCAN has no unique form for spins that can tilt. On 60 random magnets with small cells, in the DFT code but with smearing, older PAW data and coarser k-meshes, the spin–orbit part in its multicollinear form, which we trust less, differed from the projected form's by a median of 21%, and had the other sign for 6."}, "notes": ["The anisotropy is for 0 K, and includes the dipolar energy. We haven't tested the orbital moments against measurements.", "The remaining notes are on the crystal's structure and ground state.", "r²SCAN can give a metal moments that are too large, or that the real one lacks, and can choose the wrong order.", "r²SCAN's large moments on Mn made several metals' volumes over 5% too large in our tests."], "values": {"anisotropy_constant_MJ_per_m3": -0.18, "anisotropy_energy_meV_per_magnetic_atom": -0.03, "easy_plane_at_right_angles_to": "c", "direction_is_clear_of_the_k_point_error": true, "orbital_moments_μB": {"spins along c": {"Zr": 0.007, "Mn": 0.025}, "spins along a": {"Zr": 0.0, "Mn": 0.018}}}, "structure": {"cell": {"a": 7.303, "c": 3.941}, "sites": [["Zr", "2a", 0, 0, 0], ["Mn", "8i", 0.1499, 0.5953, 0], ["As", "4f", 0.2955, 0.2955, 0]], "relaxed_in": "r²SCAN", "starting_structure": "a guess, made by putting other elements into another crystal's structure, and relaxing or resizing it with learned potentials"}, "ground_state": {"method": "r²SCAN", "program": "dft", "energy_above_hull_meV_per_atom": 88, "magnetic_order": "antiferromagnetic"}, "notes_on_the_results": {"notes": ["In the calculated order, spins are parallel out to 2.63 Å, and opposed in all of the Mn–Mn pairs at 2.69 Å. The real crystal's pattern can be another.", "Spin–orbit coupling is added to the collinear state by second variation. In r²SCAN the spin moments within atomic spheres are Zr ±0.03, Mn ±3.05 μB.", "The spins lie in the plane at right angles to c. Along c they cost 0.0301 meV per magnetic atom more, so K = −0.184 MJ/m³, to within about 0.054 from the k-points and how they are summed.", "In meV per magnetic atom, the energy along a less that along c is made of +0.048 from spin–orbit coupling in second variation with smearing, −0.018 from removing the smearing and −0.061 from the dipolar fields between the atoms (without a sample's shape). Half the change in each element's spin–orbit energy is Zr −0.029, Mn +0.098, As −0.022. That splits what two elements cause together equally between them, and would add up to the first part if second order were exact.", "Orbital moments are means over a site's atoms, projected on orthogonalised (Löwdin) atomic orbitals, in second variation, and positive where parallel to the atom's spin.", "The dipolar part is summed over the spin density of the run without spin–orbit coupling. It leaves out each atom's field on itself, taking an atom to be all the points that lie nearest to it. With touching spheres as the atoms, it would be −0.060 meV per magnetic atom, in place of −0.061.", "In its projected form, r²SCAN sees the spin density only along the direction that is being tested, so a tilt of the spins away from that direction has no exchange field. Symmetry lets the spins cant when they lie along some of these directions. The projected form leaves out the energy of that canting, which can exceed the whole anisotropy, and reverse its sign.", "The finest k-mesh has 2,000 points. The directions' energies are summed on it by tetrahedra, which have no smearing but converge more slowly with the k-mesh. The density, the spin and orbital moments and the elements' shares have a Gaussian smearing of 0.1 eV. The PAW data and the cutoff, of 528 eV, are the defaults of the DFT code."]}, "run_times": {"this_property": ["r²SCAN single point (14 atoms, 250 k-points, spin-polarised): 37 s on 8 vCPUs (Intel Xeon).", "NumPy and SciPy, dipolar sum over the spin density: 7 s on 8 vCPUs (Intel Xeon).", "r²SCAN single point with force-theorem magnetic anisotropy, continued from the converged state (14 atoms, 250 k-points, 2,000-point k-mesh for the non-self-consistent bands, spin-polarised): 5.5 min on 8 vCPUs (Intel Xeon).", "Together these used 50 vCPU-minutes."]}}